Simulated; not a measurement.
{"formula": "Sr3WO5Cl2", "space_group": "Cmcm", "property": "Bader charges", "method": {"name": "r²SCAN, with Bader's analysis of the density", "program": "our DFT code", "known_error": "In our tests on over 100 crystals, our DFT code's and VASP's mean charges of an element differed by 0.01 e in the median, and by about 0.3 e at most, in perchlorates, where our DFT code's match a calculation with all the electrons."}, "notes": ["Sites are numbered by element in the order of the structure's list, and are given only where an element's atoms differ by 0.05 e or more.", "A Bader charge is not an oxidation state: in a salt it's usually smaller, and in an alloy it also counts how the atoms share the space.", "Our own script averages the atoms' charges, and gives any maximum of the density on a bond between two like atoms of a non-metal or metalloid to those atoms.", "The values leave out spin–orbit coupling.", "The remaining notes are on the crystal's structure and ground state.", "In a wide-gap oxide of Ti, V, Nb, Ta, Mo or W, the gap in r²SCAN is typically 0 to 15% below the measured edge of absorption, by our tests."], "structure": {"cell": {"a": 5.631, "b": 12.945, "c": 11.17}, "sites": [["Sr", "4c", 0, 0.0924, 0.25], ["Sr", "8f", 0, 0.3429, 0.0412], ["W", "4c", 0, 0.755, 0.25], ["O", "4c", 0, 0.8892, 0.25], ["O", "16h", 0.2299, 0.2829, 0.6336], ["Cl", "4a", 0, 0, 0], ["Cl", "4c", 0, 0.4979, 0.25]], "relaxed_in": "r²SCAN", "starting_structure": "a guess, made by putting other elements into another crystal's structure, and relaxing or resizing it with learned potentials"}, "values": {"mean_charges_e": {"Sr": 1.65, "W": 3.01, "O": -1.26, "Cl": -0.84}, "charges_of_unlike_sites_e": {"O1": -1.06, "O2": -1.3}, "mean_basin_volumes_Å3": {"Sr": 18.1, "W": 9.8, "O": 15.2, "Cl": 31.8}}, "ground_state": {"method": "r²SCAN", "program": "our DFT code", "energy_above_hull_meV_per_atom": 0, "magnetic_order": "none"}, "run_times": {"this_property": ["Our DFT code, r²SCAN single point with Bader charges (22 atoms, 120 k-points): 14 s on 16 vCPUs (Intel Xeon)."]}}